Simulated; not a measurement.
{"series": "Selective deposition: each precursor on a layer of OctPO₃H₂ [octylphosphonic acid] on bare Ru(0001)", "what_changes": "the precursor", "about": "These values are gathered from the members' own records, and the series may have further members that aren't given here. A pair of members is compared in the methods that have both. The methods disagree on it if two put it in opposite orders, each by more than any stated margin, and it's otherwise too close to tell if one is within that margin. Signs are counted likewise. A percentage is null where the mean size is within the margin. Agreement between methods doesn't show that they're right.", "quantities": [{"quantity": "the whole precursor's adsorption energy on the full layer, in eV", "methods_and_checks": ["Plane-wave PAW DFT on slabs in the DFT code. Learned potentials proposed the structures, r²SCAN+rVV10 converged them, and any other method is a single point on those. Energies have no zero-point terms. Each member has the fastest of its searched reactions, by transition-state theory at 250 °C and 10 Pa, so the sort can change along the series. A product can fall back until its by-product leaves, or until a further step uses it up, which is assumed to take a second. An H atom that splits off an arriving molecule on a metal is assumed not to return. The layer is one packing in a small periodic cell, on an ideal slab, and a missing molecule repeats in every cell. A real layer has a range of gaps, and boundaries and dirt, and can spread aside to make room. A co-reactant can also change it, as by hydrolysing a silane's remaining ligands. So these numbers don't say whether a real film grows. No barrier in a layer has been checked against a measurement. Forty cases on layers were searched again, from another seed and with twice the effort. In r²SCAN+rVV10, 76 bound states moved by 0.06 eV on average (5% of the binding), and three were lower by 0.2 to 0.9 eV. 126 reactions' tops moved by 0.15 eV (13% of their mean distance from the gas's level): 12 were lower by 0.2 to 1.3 eV, and 14 higher by 0.2 to 1.0. So the fastest rate at 250 °C moved over a hundredfold on 17 of 75 faces. Both searches share their potentials and their rules for sites, and can miss the same path. These are calculated steps on ideal slabs, and no forecast of whether or where a film grows, even where the methods agree. A rule that we built on such steps called 22 of 50 published cases of selective deposition rightly (44%), where always saying “no selectivity” gets 25."], "members": [{"member": "HfCl₄ [hafnium tetrachloride]", "r²SCAN+rVV10": -0.42, "rev-vdW-DF2": -0.32, "optB88-vdW": -0.51}, {"member": "Ru(tmm)(CO)₃ [tricarbonyl(trimethylenemethane)ruthenium]", "rev-vdW-DF2": -0.3, "optB88-vdW": -0.47}, {"member": "RuO₄ [ruthenium tetroxide]", "r²SCAN+rVV10": -0.85, "rev-vdW-DF2": -0.75, "optB88-vdW": -0.88}]}, {"quantity": "the energy of the fastest reaction's top on the full layer, from the reactants, in eV"}, {"quantity": "the whole precursor's adsorption energy on the layer with one molecule missing, in eV", "methods_and_checks": ["Plane-wave PAW DFT on slabs in the DFT code. Learned potentials proposed the structures, r²SCAN+rVV10 converged them, and any other method is a single point on those. Energies have no zero-point terms. Each member has the fastest of its searched reactions, by transition-state theory at 250 °C and 10 Pa, so the sort can change along the series. A product can fall back until its by-product leaves, or until a further step uses it up, which is assumed to take a second. An H atom that splits off an arriving molecule on a metal is assumed not to return. The layer is one packing in a small periodic cell, on an ideal slab, and a missing molecule repeats in every cell. A real layer has a range of gaps, and boundaries and dirt, and can spread aside to make room. A co-reactant can also change it, as by hydrolysing a silane's remaining ligands. So these numbers don't say whether a real film grows. No barrier in a layer has been checked against a measurement. Forty cases on layers were searched again, from another seed and with twice the effort. In r²SCAN+rVV10, 76 bound states moved by 0.06 eV on average (5% of the binding), and three were lower by 0.2 to 0.9 eV. 126 reactions' tops moved by 0.15 eV (13% of their mean distance from the gas's level): 12 were lower by 0.2 to 1.3 eV, and 14 higher by 0.2 to 1.0. So the fastest rate at 250 °C moved over a hundredfold on 17 of 75 faces. Both searches share their potentials and their rules for sites, and can miss the same path. These are calculated steps on ideal slabs, and no forecast of whether or where a film grows, even where the methods agree. A rule that we built on such steps called 22 of 50 published cases of selective deposition rightly (44%), where always saying “no selectivity” gets 25."], "members": [{"member": "HfCl₄ [hafnium tetrachloride]", "r²SCAN+rVV10": -0.52, "rev-vdW-DF2": -0.49, "optB88-vdW": -0.74}, {"member": "Ru(tmm)(CO)₃ [tricarbonyl(trimethylenemethane)ruthenium]", "r²SCAN+rVV10": -0.58, "rev-vdW-DF2": -0.55, "optB88-vdW": -0.84}, {"member": "RuO₄ [ruthenium tetroxide]", "note": "It's held by a transfer of charge, with no bond, and so this depends on its coverage.", "r²SCAN+rVV10": -1.3, "rev-vdW-DF2": -1.13, "optB88-vdW": -1.36}]}, {"quantity": "the energy of the fastest reaction's top on the layer with one molecule missing, from the reactants, in eV"}]}